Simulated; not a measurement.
{"material": "amorphous As₃₇Ga₁₂Te₂₈.₁Se₂₂.₉", "family": "chalcogenide glasses", "design": {"Ge": 0, "As": 37, "Sb": 0, "Si": 0, "Ga": 12, "chalcogens": {"Te": 55, "Se": 45}}, "nominal_atomic_percent": {"As": 37, "Ga": 12, "Te": 28.05, "Se": 22.95}, "method": "One small cell of this glass, which a learned potential quenched from the melt. r²SCAN-D3 in the DFT code relaxed the atoms without spin, in a cell whose volume the potential had set, and HSE06 was run on the result. A gap lies between a cell's highest filled and lowest empty levels at Γ. The gap without tail states leaves about four orbitals per hundred atoms out of each band. The formation energy is from the elements' crystals, with no correction. The quench is many orders of magnitude faster than any real melt's, and the glass has no hydrogen or pores, so a deposited film may be denser or lighter. This composition may crystallise or unmix when it is really melted. In tests r²SCAN-D3 lowered the potential's resting cells by 20 to 75 meV/atom, so the potential's structures are approximate.", "check_against_measurements": "None of these values has been checked against measurements.", "atoms_in_the_cell": {"As": 29, "Ga": 9, "Se": 18, "Te": 22}, "shows_crystalline_order": false, "formation_energy_ev_per_atom": -0.082, "r2scan_gap_ev": 0.108, "r2scan_gap_without_tail_states_ev": 1.052, "hse06_gap_ev": 0.199, "hse06_gap_without_tail_states_ev": 1.416, "relaxation": {"converged": true, "steps": 10, "energy_change_ev": -1.141, "largest_force_left_ev_per_angstrom": 0.047}, "structure_from_the_learned_potential": {"cubic_cell_side_angstrom": 13.329, "positions_angstrom": {"As": [[8.341, 7.663, 1.887], [7.776, 12.505, 10.919], [3.576, 5.43, 4.713], [0.832, 11.311, 10.424], [3.696, 9.079, 6.887], [5.177, 7.577, 12.901], [0.713, 3.095, 6.768], [9.758, 3.997, 2.85], [9.571, 6.94, 5.579], [1.466, 8.694, 3.376], [9.567, 4.683, 11.671], [4.997, 10.17, 10.261], [3.046, 4.099, 0.682], [7.748, 3.861, 1.328], [6.536, 10.746, 12.196], [5.921, 6.23, 6.882], [1.513, 13.082, 5.668], [5.942, 0.248, 9.552], [12.956, 4.073, 9.802], [1.993, 2.038, 4.86], [1.683, 12.334, 12.545], [11.148, 6.942, 9.399], [6.163, 3.366, 3.195], [7.707, 7.994, 4.277], [10.538, 4.532, 9.349], [3.374, 8.666, 11.489], [3.511, 7.981, 4.635], [13.253, 4.527, 12.212], [10.871, 6.827, 11.897]], "Ga": [[6.344, 11.126, 4.353], [11.35, 11.14, 13.22], [12.34, 13.296, 5.713], [6.32, 0.518, 5.909], [9.845, 12.735, 8.158], [1.312, 5.107, 3.627], [12.806, 11.957, 2.519], [9.425, 9.895, 2.073], [5.927, 1.086, 13.294]], "Se": [[9.15, 11.7, 0.57], [8.367, 11.08, 9.125], [6.348, 0.038, 3.529], [1.066, 6.793, 1.953], [11.851, 2.214, 6.487], [3.906, 12.276, 9.996], [11.912, 9.723, 1.864], [5.148, 5.534, 2.9], [11.235, 13.276, 3.625], [4.079, 7.106, 8.218], [9.04, 8.426, 11.848], [8.721, 10.257, 4.445], [5.677, 11.62, 6.593], [11.512, 11.481, 6.999], [8.193, 1.636, 0.6], [5.262, 12.114, 0.314], [12.871, 13.066, 0.272], [5.517, 2.023, 11.107]], "Te": [[13.087, 5.379, 5.761], [0.401, 6.531, 9.358], [10.612, 6.4, 2.183], [4.242, 1.994, 1.843], [8.719, 1.195, 6.63], [2.25, 9.955, 0.163], [0.294, 0.375, 9.462], [11.197, 3.152, 13.041], [8.591, 4.531, 5.149], [5.116, 9.297, 2.943], [6.213, 4.043, 8.308], [0.486, 2.759, 2.821], [6.959, 7.218, 10.92], [1.749, 2.62, 12.276], [8.104, 7.53, 7.717], [10.994, 0.726, 10.182], [11.889, 10.097, 10.952], [4.648, 2.4, 6.733], [1.159, 9.724, 7.335], [1.954, 11.981, 3.368], [4.85, 5.028, 12.318], [12.986, 8.615, 5.292]]}}, "structure_relaxed_by_dft": {"cubic_cell_side_angstrom": 13.329, "positions_angstrom": {"As": [[8.233, 7.746, 1.99], [7.613, 12.535, 10.629], [3.762, 5.7, 4.712], [0.765, 11.23, 10.388], [3.818, 9.027, 6.89], [5.119, 7.615, 12.726], [0.838, 3.041, 6.918], [9.848, 4.061, 2.798], [9.57, 7.004, 5.515], [1.283, 8.703, 3.282], [9.639, 4.628, 11.767], [4.981, 10.137, 10.225], [3.148, 4.098, 0.586], [7.782, 3.894, 1.316], [6.593, 10.784, 12.035], [6.116, 6.193, 6.911], [1.369, 13.096, 5.785], [5.721, 0.338, 9.497], [12.888, 3.782, 9.815], [2.072, 1.966, 5.027], [1.654, 12.141, 12.505], [11.12, 6.8, 9.417], [6.137, 3.528, 3.184], [7.648, 8.112, 4.402], [10.506, 4.333, 9.433], [3.301, 8.645, 11.294], [3.462, 8.184, 4.515], [13.282, 4.291, 12.194], [10.877, 6.789, 11.895]], "Ga": [[6.269, 11.349, 4.304], [11.304, 11.108, 13.164], [12.257, 0.041, 5.617], [6.398, 0.638, 5.949], [9.815, 12.581, 8.119], [1.499, 5.096, 3.693], [12.729, 12.061, 2.568], [9.353, 9.989, 2.171], [6.086, 0.965, 0.035]], "Se": [[9.11, 11.711, 0.536], [8.24, 10.957, 8.982], [6.555, 0.283, 3.537], [0.971, 6.702, 2.03], [11.913, 2.305, 6.592], [3.816, 12.199, 9.785], [11.836, 9.79, 1.923], [5.224, 5.714, 2.805], [11.115, 0.109, 3.523], [4.139, 6.973, 8.11], [9.006, 8.292, 12.038], [8.597, 10.378, 4.511], [5.373, 11.847, 6.442], [11.477, 11.467, 6.869], [8.281, 1.614, 0.863], [5.323, 12.023, 0.3], [12.917, 12.922, 0.213], [5.502, 1.962, 11.271]], "Te": [[13.11, 5.253, 5.767], [0.387, 6.298, 9.375], [10.547, 6.525, 2.262], [4.356, 2.061, 1.815], [8.608, 1.351, 7.113], [2.077, 9.698, 0.074], [0.228, 0.33, 9.492], [11.154, 3.087, 13.209], [8.709, 4.559, 5.188], [4.992, 9.55, 2.809], [6.389, 4.076, 8.388], [0.691, 2.743, 2.928], [6.965, 7.307, 10.813], [1.978, 2.656, 12.046], [8.263, 7.528, 7.796], [10.939, 0.542, 10.226], [11.769, 10.171, 10.789], [4.755, 2.727, 6.575], [1.265, 9.595, 7.396], [1.831, 11.95, 3.501], [5.031, 5.013, 12.308], [13.108, 8.312, 5.473]]}}, "run_times": ["a learned potential's quench at 0.5 K/ps in LAMMPS, 4 melts to a run, 4 runs (399 to 400 atoms): 5,647 to 7,575 s each on 4 vCPUs (AMD EPYC).", "a learned potential's quench of 6 small cells in LAMMPS (78 atoms): 193 s on 4 vCPUs (Intel Xeon).", "r²SCAN-D3 relaxation, 6 runs (78 to 82 atoms): 207 to 365 s each on 16 vCPUs (AMD EPYC, Intel Xeon).", "r²SCAN-D3 single point, 6 runs (78 to 82 atoms): 9 to 51 s each on 16 vCPUs (AMD EPYC, Intel Xeon).", "HSE06 single point, 6 runs (78 to 82 atoms): 29 to 51 s each on 16 vCPUs (AMD EPYC, Intel Xeon)."]}